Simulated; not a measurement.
{"formula": "CsSr2AtO6", "space_group": "R3", "property": "band gap", "method": {"name": "HSE06, without phonons or spin–orbit coupling, but for the values that name the coupling", "program": "dft", "known_error": "In our tests on 150 semiconductors to which it gave 1 to 4 eV, HSE06 missed the measured gap by 0.3 eV on average, and was up to about 1 eV too narrow in ionic ones."}, "notes": ["The change that spin–orbit coupling makes to the gap is from HSE06 made self-consistent with it.", "In our tests on 16 gaps under 4 eV, HSE06 with the coupling was 0.2 eV narrower than measured on average, and it can be 1 eV narrower in an ionic crystal.", "Coordinates of k are in the reciprocal axes of the conventional cell.", "The remaining notes are on the crystal's structure and ground state.", "Nearly all the compounds of At from which the hull is built are copies of like elements' compounds, so a missing competing phase is likelier than usual.", "Spin–orbit coupling, left out unless a result names it, is strong in At. In our r²SCAN tests it raised four astatides' formation energies by 0.2 eV per At atom, lowered KAtF₄'s by as much, and narrowed the astatides' gaps by up to 0.9 eV."], "structure": {"cell": {"a": 6.238, "c": 16.827}, "sites": [["Cs", "3a", 0, 0, 0], ["Sr", "3a", 0, 0, 0.217], ["Sr", "3a", 0, 0, 0.7411], ["At", "3a", 0, 0, 0.541], ["O", "9b", 0.0217, 0.2831, 0.4775], ["O", "9b", 0.123, 0.7328, 0.2826]], "relaxed_in": "r²SCAN", "starting_structure": "a guess, made by putting other elements into another crystal's structure, with its cell estimated from like compounds, by learned potentials and a fit to DFT's volumes"}, "values": {"band_gap_eV": 2.84, "gap_type": "indirect", "valence_top_at": "zone-boundary point k = (0, 0, 1.5)", "conduction_bottom_at": "Γ", "least_direct_gap_eV": 2.9, "least_direct_gap_at": "Γ", "band_gap_with_spin_orbit_eV": 2.89, "least_direct_gap_with_spin_orbit_eV": 2.95}, "ground_state": {"method": "r²SCAN", "program": "dft", "energy_above_hull_meV_per_atom": 53, "band_gap_eV": 1.73, "band_gap_with_spin_orbit_eV": 1.77, "magnetic_order": "none"}, "run_times": {"this_property": ["HSE06 single point with band energies, 2 runs (10 atoms, bands at 1 k-point): 20 s (25 k-points) and 46 s (4×4×4 k-mesh) on 16 vCPUs (Intel Xeon).", "HSE06+SOC single point with band energies (10 atoms, 25 k-points, bands at 1 k-point): 2.0 min on 16 vCPUs (Intel Xeon).", "Together these used 50 vCPU-minutes."]}}